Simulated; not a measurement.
{"formula": "RbVS2", "space_group": "C2/c", "property": "effective masses", "method": {"name": "r²SCAN+rVV10 without spin–orbit coupling or phonons, as the bare bands' conductivity masses, averaged over each edge's carriers at 300 K", "program": "The DFT code and BoltzTraP2 26.3.1"}, "notes": ["A carrier's mass is the harmonic mean over directions.", "The distance to the next band is the least at one k-point, among the states within 0.1 eV of the edge.", "The masses are averaged over magnetic domains.", "The moments are held in their order, which a real crystal may have lost at 300 K. Another order, even of nearly the same energy, can halve or double a heavy mass.", "Values are capped at 50 mₑ. A heavier mass is only rough, and the interpolation's noise can make it far too light.", "The remaining notes are on the crystal's structure and ground state.", "Without a U, the gap in r²SCAN+rVV10 of a compound with moments on an open d shell can be several times too narrow.", "r²SCAN+rVV10 can choose the wrong magnetic order, or give one to a crystal that really has none."], "caution": "Some of these results are doubtful; see the notes after them.", "structure": {"cell": {"a": 13.085, "b": 5.701, "c": 13.348, "beta": 118.95}, "sites": [["Rb", "8f", 0.1817, 0.1126, 0.1025], ["V", "4e", 0, 0.3597, 0.25], ["V", "4e", 0, 0.8737, 0.25], ["S", "8f", 0.0365, 0.379, 0.643], ["S", "8f", 0.1524, 0.1133, 0.3508]], "relaxed_in": "r²SCAN+rVV10", "starting_structure": "a guess, made by putting other elements into another crystal's structure, and relaxing or resizing it with learned potentials"}, "values": {"electron_mass_mₑ": 6.7, "electron_masses_by_direction_mₑ": {"along b": 4.4, "at 9° from a": 5.5, "at 9° from the normal to the ab plane": 27}, "electron_density_of_states_mass_mₑ": 7.1, "effective_density_of_conduction_states_at_300_K_per_cm3": 4.7e+20, "distance_to_the_next_conduction_band_of_its_spin_eV": 0.0, "hole_mass_mₑ": 3.4, "hole_masses_by_direction_mₑ": {"along b": 1.2, "at 3° from a": 20, "at 3° from the normal to the ab plane": "over 50"}, "hole_density_of_states_mass_mₑ": 6.4, "effective_density_of_valence_states_at_300_K_per_cm3": 4.1e+20, "distance_to_the_next_valence_band_of_its_spin_eV": 0.0}, "ground_state": {"method": "r²SCAN+rVV10", "program": "dft", "energy_above_hull_meV_per_atom": 73, "magnetic_order": "antiferromagnetic"}, "notes_on_the_results": {"notes": ["Holes: 1.22 mₑ along b, 19.6 at 3° from a and 87 at 3° from the normal to the ab plane, with a harmonic mean of 3.41. Their density-of-states mass, with all bands and valleys, is 6.45 mₑ. At the edge's own wavevector, the next band of its spin lies 0.02 eV lower. Among the states within 0.1 eV of the edge, that vertical distance falls to zero.", "The gap of these bands, 0.64 eV, is well under HSE06's, 2.00, but HSE06 can overstate the gaps of such compounds, so either may be the nearer.", "The magnetic cell is twice as large as the crystal's primitive cell. That folds the bands, so the next band can be the same one, brought from another wavevector.", "The remaining notes are on the crystal's structure and ground state.", "The crystal's relaxation began in space group Fddd with 16 atoms in the primitive cell, and didn't keep that symmetry."], "on_the_method": {"known_error": "We have no test on magnets or on bands as narrow as its electrons' and holes', whose masses depend strongly on the functional, and whose real carriers often hop as small polarons."}}, "run_times": {"this_property": ["r²SCAN+rVV10 single point with band energies, 5 runs (32 atoms, 60 k-points, spin-polarised): from 78 s (bands at 37 k-points) to 6.6 min (bands at 279 k-points) on 16 vCPUs, summing to 19 min.", "BoltzTraP2, band interpolation and Boltzmann transport (32 atoms, 24 bands, 503 irreducible k-points): 7 s on 4 vCPUs (AMD EPYC).", "Together these used 5.2 vCPU-hours."]}}